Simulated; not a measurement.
{"subject": "a clean grain boundary", "material": "CoSi2 (fluorite)", "boundary": "Σ29 (520)[001] symmetric tilt boundary", "method": "Plane-wave PAW DFT in our DFT code, at 0 K, without vibrations or spin–orbit coupling. The cell is a periodic bicrystal of 144 atoms, with two equivalent boundaries about 12 Å apart. r²SCAN relaxed its atoms (to 0.01 eV/Å, from a shaken start in place of the program's test for saddles) and its third vector, with the other two held at r²SCAN's bulk lattice. The boundary's energy is the bicrystal's excess over the perfect crystal, on the same k-points in the plane. The work of separation is the energy to part one boundary into two faces in the same repeat, so it has no plastic work and no larger reconstruction. The faces are as the cut leaves them, and may keep part of the boundary. r²SCAN relaxed the faces on a coarser mesh, and their energy is on the bicrystal's. The values in PBEsol and RPBE are single points on r²SCAN's structures, scaled evenly to each method's own bulk volume. The bicrystal's mesh has 48 k-points, a Gaussian smearing of 0.15 eV is extrapolated to none, and the smooth cutoff's middle is 510 eV in r²SCAN, 450 eV in PBEsol and 450 eV in RPBE. The search for lower electronic states was on for these energies.", "search": "Potentials only proposed the structures. 7,356 trials, many with annealing, varied the grains' slide and the boundary's number of atoms, in one coincidence cell alone, at the crystal's own composition. Most ran on the learned potential NEP89, and the learned potential PET-MAD ranked the best. The first two searches, which were independent, ended on the same energy. r²SCAN relaxed 4 candidates, and this is the lowest that ended soundly, or the simplest within 0.003 J/m² plus 0.7% of it. The cut is the weakest that the potential found among 123 flat and wavy ones, with the two weakest compared in r²SCAN.", "lab_check": "Our energies of conducting compounds' boundaries have no lab check, as we found no usable measurement.", "our_tests": "These are of samples from all our crystals. Of 62 boundaries searched again, about three times as long and from other seeds, 4 fell by 3 to 5% in energy and no other by over 1%. In 30, grains 1.7 times as thick changed the energy by 1.3% on average (at most 6.5%), and the excess volume by 0.03 Å (10% of its mean). Relaxing 13 again, with no symmetry and the program's own tolerances and test for saddles, left 12 within 0.5%, while one grain of the other transformed. On six, VASP's r²SCAN was within 3% of our DFT code's in the work of separation, and in the energy within 4%, or 0.003 J/m² for a twin of 0.02.", "doubts": ["Its work of separation is an upper bound, as a larger repeat or a further search may find a weaker cut.", "Some of these results are doubtful; see the notes after them."], "geometry": {"relation": "The upper grain is the lower one turned by 180° about the boundary's normal.", "disorientation_deg": 43.6, "lower_grain's_directions": {"x": "[001]", "y": "[2-50]"}, "r²SCAN_lattice_constants_A": [5.316, 5.316, 5.316], "in_series": ["symmetric tilt about [001], at 43.6° (the tilt angle, which is 0° on (100))"]}, "boundary_energy_J_m2": {"r²SCAN": 1.28, "PBEsol": 1.218, "RPBE": 1.063}, "work_of_separation_J_m2": {"r²SCAN": 3.12, "PBEsol": 3.4, "RPBE": 2.51}, "agreement": "The methods agree on the sign of the boundary's energy, and span 17% of r²SCAN's value. The methods agree on the sign of the work of separation, and span 29% of r²SCAN's value.", "r²SCAN_plain_faces": {"about": "r²SCAN relaxed the perfect crystal's slab, 14 Å thick or more and in its smallest repeat, at the flat cut on this plane that the potential found weakest. Where the grains' planes differ, it's the mean of their two slabs. The work to those faces is the work of that cleaving less the boundary's energy.", "work_of_cleaving_the_perfect_crystal_J_m2": 4.67, "work_of_separation_to_those_faces_J_m2": 3.39}, "r²SCAN_form": {"about": "A bond joins unlike atoms within 2.88 Å, so any between like atoms go uncounted. An atom is disturbed if its nearest shells, of twelve or more atoms, lie, as a root mean square, over a tenth of the shortest bond from their places in either grain. A hole's radius is the distance from its middle to the nearest nucleus. Counts are for one boundary.", "excess_volume_A3_per_A2": 0.24, "repeat_in_coincidence_cells": 1, "repeat's_area_A2": 76.1, "the_boundary's_plane_is": "no mirror or glide plane", "disturbed_atoms_per_nm2": 48.6, "net_bonds_missing_per_nm2": 5.3, "bonds_cut_in_separation_per_nm2": 18.4, "shortest_distances_A": {"bicrystal": {"Co–Co": 2.3, "Co–Si": 2.17, "Si–Si": 2.33}, "bulk": {"Co–Co": 3.76, "Co–Si": 2.3, "Si–Si": 2.66}}, "roomiest_hole's_radius_A": {"bicrystal": 2.42, "bulk": 2.3}}, "r²SCAN_sites": {"about": "The 12 most disturbed of the boundary's unlike sites, and then the bulk's.", "columns": ["element", "height_over_the_boundary_A", "in_each_repeat", "bonds", "shortest_bond_A", "mean_bond_A", "voronoi_volume_A3", "bader_charge_e", "moment_muB"], "rows": [["Co", 0.85, 1, 6, 2.32, 2.36, 12.5, -0.21, 0.46], ["Co", -0.23, 1, 10, 2.32, 2.54, 12.7, -0.41, 0.01], ["Co", -0.26, 1, 8, 2.35, 2.39, 12.1, -0.57, -0.05], ["Si", -0.33, 2, 5, 2.35, 2.41, 14.3, 0.22, -0.01], ["Co", 0.89, 1, 6, 2.27, 2.36, 12.0, -0.63, 0.25], ["Si", -0.26, 2, 3, 2.26, 2.28, 14.2, 0.34, 0.0], ["Co", -1.41, 1, 6, 2.25, 2.32, 12.2, -0.79, 0.01], ["Si", -1.42, 2, 3, 2.17, 2.27, 13.3, 0.41, 0.0], ["Si", 0.91, 2, 3, 2.18, 2.28, 13.2, 0.38, 0.0], ["Co", 1.52, 1, 8, 2.26, 2.28, 10.3, -1.15, 0.0], ["Co", -2.03, 1, 8, 2.26, 2.28, 10.3, -1.16, 0.0], ["Si", -2.06, 2, 4, 2.3, 2.35, 14.7, 0.49, 0.0], ["Co", "bulk", null, 8, 2.3, 2.3, 10.6, -1.16, 0.0], ["Si", "bulk", null, 4, 2.3, 2.3, 13.5, 0.58, 0.0]]}, "r²SCAN_other_forms": [{"repeat_in_coincidence_cells": 1, "boundary_energy_J_m2": 1.308, "excess_volume_A3_per_A2": 0.22}, {"repeat_in_coincidence_cells": 1, "boundary_energy_J_m2": 1.337, "excess_volume_A3_per_A2": 0.28}], "r²SCAN_structure": {"about": "The relaxed bicrystal, in Cartesian Å. One boundary lies at z = 12.08, and the other at about 0.", "cell": [[5.316, 0.0, 0.0], [-2.658, 14.313, 0.0], [0.0, 0.0, 24.161]], "atoms": ["Co 2.66 12.34 0.85", "Co 0.00 12.23 0.89", "Si 4.05 2.20 0.91", "Si 1.26 2.20 0.91", "Si -1.35 8.15 0.95", "Si 1.35 8.15 0.95", "Co 0.00 4.01 1.52", "Si -1.27 14.05 1.57", "Si 1.27 14.05 1.57", "Co 2.66 9.91 1.62", "Si 3.94 5.76 2.01", "Si 1.37 5.76 2.01", "Co 2.66 1.48 2.41", "Si 1.31 11.55 2.61", "Si -1.31 11.55 2.61", "Co 0.00 7.48 2.63", "Si 1.34 3.23 3.22", "Si 3.98 3.23 3.22", "Co 2.66 13.30 3.26", "Si 1.36 9.13 3.48", "Si -1.36 9.13 3.48", "Co 2.66 5.02 3.76", "Si 4.02 0.72 4.09", "Si 1.29 0.72 4.09", "Co 0.00 10.81 4.29", "Si 4.04 6.70 4.51", "Si 1.28 6.70 4.51", "Co 0.00 2.47 4.88", "Si -1.31 12.59 5.00", "Si 1.31 12.59 5.00", "Co 2.66 8.38 5.24", "Si 3.98 4.25 5.56", "Si 1.34 4.25 5.56", "Co 2.66 0.01 5.78", "Si -1.32 10.09 6.01", "Si 1.32 10.09 6.01", "Co 0.00 5.96 6.29", "Si 3.96 1.75 6.58", "Si 1.35 1.75 6.58", "Co 2.66 11.86 6.69", "Si -1.38 7.64 7.03", "Si 1.38 7.64 7.03", "Co 2.66 3.52 7.30", "Si -1.36 13.61 7.48", "Si 1.36 13.61 7.48", "Co 0.00 9.32 7.80", "Si 4.02 5.21 8.05", "Si 1.30 5.21 8.05", "Co 0.00 1.03 8.29", "Si -1.32 11.11 8.35", "Si 1.32 11.11 8.35", "Co 2.66 6.88 8.91", "Si 4.01 2.77 9.00", "Si 1.30 2.77 9.00", "Co 0.00 12.86 9.15", "Si -1.29 8.60 9.52", "Si 1.29 8.60 9.52", "Co 0.00 4.49 9.90", "Si 1.34 0.32 10.02", "Si 3.98 0.32 10.02", "Co 2.66 10.32 10.05", "Si 1.30 6.24 10.59", "Si 4.02 6.24 10.59", "Si -1.39 12.14 10.66", "Si 1.39 12.14 10.66", "Co 2.66 2.11 10.67", "Si 1.21 3.69 11.75", "Si 4.10 3.69 11.75", "Si -1.35 9.83 11.82", "Si 1.35 9.83 11.82", "Co 2.66 13.74 11.82", "Co 0.00 7.94 11.85", "Co 0.00 1.98 12.93", "Co 2.66 2.08 12.98", "Si -1.40 12.11 12.99", "Si 1.40 12.11 12.99", "Si 4.01 6.17 13.03", "Si 1.31 6.17 13.03", "Co 2.66 10.30 13.60", "Si 3.93 0.26 13.65", "Si 1.38 0.26 13.65", "Co 0.00 4.41 13.70", "Si -1.28 8.56 14.09", "Si 1.28 8.56 14.09", "Co 0.00 12.84 14.49", "Si 1.34 2.76 14.70", "Si 3.97 2.76 14.70", "Co 2.66 6.84 14.71", "Si 1.32 11.08 15.30", "Si -1.32 11.08 15.30", "Co 0.00 1.01 15.34", "Si 1.29 5.18 15.56", "Si 4.02 5.18 15.56", "Co 0.00 9.29 15.84", "Si -1.36 13.59 16.17", "Si 1.36 13.59 16.17", "Co 2.66 3.50 16.37", "Si -1.38 7.61 16.59", "Si 1.38 7.61 16.59", "Co 2.66 11.85 16.96", "Si 3.97 1.72 17.08", "Si 1.35 1.72 17.08", "Co 0.00 5.93 17.32", "Si -1.32 10.07 17.64", "Si 1.32 10.07 17.64", "Co 0.00 14.30 17.86", "Si 3.98 4.23 18.09", "Si 1.34 4.23 18.09", "Co 2.66 8.35 18.37", "Si -1.30 12.56 18.66", "Si 1.30 12.56 18.66", "Co 0.00 2.45 18.77", "Si 4.04 6.68 19.11", "Si 1.28 6.68 19.11", "Co 0.00 10.80 19.38", "Si 4.02 0.70 19.56", "Si 1.30 0.70 19.56", "Co 2.66 4.99 19.88", "Si -1.36 9.11 20.14", "Si 1.36 9.11 20.14", "Co 2.66 13.29 20.37", "Si 3.97 3.20 20.43", "Si 1.34 3.20 20.43", "Co 0.00 7.43 20.99", "Si -1.35 11.54 21.08", "Si 1.35 11.54 21.08", "Co 2.66 1.45 21.23", "Si 3.95 5.71 21.60", "Si 1.37 5.71 21.60", "Co 2.66 9.82 21.98", "Si 1.32 13.99 22.10", "Si -1.32 13.99 22.10", "Co 0.00 3.99 22.13", "Si 1.36 8.07 22.67", "Si -1.36 8.07 22.67", "Si 4.05 2.17 22.74", "Si 1.27 2.17 22.74", "Co 0.00 12.20 22.75", "Si 1.44 10.62 23.83", "Si -1.44 10.62 23.83", "Si 4.00 4.49 23.90", "Si 1.31 4.49 23.90", "Co 0.00 0.58 23.90", "Co 2.66 6.38 23.93"]}, "notes_on_the_results": {"doubts": ["So one of another composition may be lower.", "In r²SCAN the bicrystal is spin-polarised.", "In r²SCAN, PBEsol and RPBE the cleaved cell is spin-polarised."]}, "run_times": ["search for the boundary's low forms, on the learned potential NEP89 (in LAMMPS) and the learned potential PET-MAD, 4 runs: 1,447 to 1,982 s each on 16 vCPUs (AMD EPYC, Intel Xeon).", "r²SCAN relaxation of the bulk, in our DFT code (3 atoms): 19 s on 16 vCPUs (AMD EPYC).", "r²SCAN relaxation of one form of the boundary, with single points of it and of the perfect crystal, in our DFT code, 4 runs (144 atoms): 171 to 246 s each on 32 vCPUs (AMD EPYC).", "r²SCAN single points of the bicrystal and the perfect crystal, in our DFT code (144 atoms): 1,317 s on 32 vCPUs (AMD EPYC).", "search for the weakest cut, on the learned potential PET-MAD (144 atoms): 106 s on 16 vCPUs (AMD EPYC).", "r²SCAN relaxation and single point of the cleaved cell, in our DFT code, 2 runs (144 atoms): 10,805 to 16,067 s each on 32 vCPUs (AMD EPYC 9755, Intel Xeon).", "PBEsol relaxation of the bulk, in our DFT code (3 atoms): 15 s on 16 vCPUs (AMD EPYC).", "PBEsol single points of the bicrystal and the perfect crystal, in our DFT code (144 atoms): 34 s on one H100.", "PBEsol single point of the cleaved cell, in our DFT code (144 atoms): 45 s on one H100.", "RPBE relaxation of the bulk, in our DFT code (3 atoms): 15 s on 16 vCPUs (AMD EPYC).", "RPBE single points of the bicrystal and the perfect crystal, in our DFT code (144 atoms): 35 s on one H100.", "RPBE single point of the cleaved cell, in our DFT code (144 atoms): 64 s on one H100.", "r²SCAN single points of the bicrystal and the perfect crystal, in our DFT code, 2 runs (144 atoms): 96 to 102 s each on one H100.", "search for the perfect crystal's weakest flat cut, on the learned potential PET-MAD (87 atoms): 53 s on 8 vCPUs (AMD EPYC).", "r²SCAN relaxation and single point of the cleaved cell, in our DFT code (87 atoms): 158 s on one H100."]}